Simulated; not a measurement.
{"step": "cyclo[CH2CH2CHCHCH2CHCHCH]* + O* → cyclo[CH2CHCHCH2CHCHCHCH]* + OH*", "face": "Rh(100)", "method": "r²SCAN+rVV10 single points in two plane-wave PAW programs, our DFT code and VASP 6.6.1 (at 600 eV, mostly on its GW or hard potentials, with real-space projectors and from a rough start in RPBE), on a saddle and the minima on its two sides, as rev-vdW-DF2 made them from a learned potential's path. They share the slab of 80 atoms, the k-mesh and the smearing. Both values are without spin, so that they can be compared. rev-vdW-DF2 found no moment at the saddle, though r²SCAN may have a lower, magnetic state. The minima needn't be the lowest states of the reactants and products, and a star marks what is adsorbed. This tests the programs, and says nothing of the functional's own error.", "bonded": {"before": "C to 2 Rh; C to 1 Rh (×4); O to 4 Rh", "top": "C to 2 Rh; C to 1 Rh (×4); O to 2 Rh", "after": "C to 1 Rh (×6); O to 2 Rh"}, "top_above_the_minimum_before_it_eV": {"our DFT code": 0.95, "VASP": 0.947, "difference": "0.003 eV, 0.3% of their mean size"}, "top_above_the_minimum_after_it_eV": {"our DFT code": 1.274, "VASP": 1.271, "difference": "0.003 eV, 0.2% of their mean size"}, "run_times": ["r²SCAN+rVV10 single point on a slab in our DFT code, with a search for lower electronic states, 3 runs (100 atoms): 222 to 306 s each on 16 vCPUs (AMD EPYC, Intel Xeon)."]}